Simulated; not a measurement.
{"formula": "BiMgO3", "space_group": "P2_1/c", "property": "band gap", "method": {"name": "HSE06, without phonons or spin–orbit coupling, but for the values that name the coupling", "program": "dft", "known_error": "In our tests on 56 compounds of Tl, Pb or Bi, HSE06 without spin–orbit coupling missed the measured gap by 0.5 eV on average, and was usually too wide."}, "notes": ["The change that spin–orbit coupling makes to the gap is from HSE06 made self-consistent with it.", "In our tests on 16 gaps under 4 eV, HSE06 with the coupling was 0.2 eV narrower than measured on average, and it can be 1 eV narrower in an ionic crystal.", "Coordinates of k are in the reciprocal axes of the conventional cell."], "values": {"band_gap_eV": 2.36, "gap_type": "indirect", "valence_top_at": "zone-boundary point k = (0.5, 0.5, −0.5)", "conduction_bottom_at": "zone-boundary point k = (0, 0.5, 0.5)", "least_direct_gap_eV": 2.74, "least_direct_gap_at": "zone-boundary point k = (0.5, 0, 0)", "band_gap_with_spin_orbit_eV": 2.19, "least_direct_gap_with_spin_orbit_eV": 2.63}, "structure": {"cell": {"a": 5.603, "b": 5.657, "c": 9.811, "beta": 124.61}, "sites": [["Bi", "2a", 0, 0, 0], ["Bi", "2d", 0.5, 0, 0.5], ["Mg", "4e", 0.242, 0.0213, 0.7196], ["O", "4e", 0.1278, 0.1422, 0.4613], ["O", "4e", 0.2436, 0.6895, 0.3902], ["O", "4e", 0.4135, 0.1346, 0.2716]], "relaxed_in": "r²SCAN", "starting_structure": "a guess, made by putting other elements into another crystal's structure, and relaxing or resizing it with learned potentials"}, "ground_state": {"method": "r²SCAN", "program": "dft", "energy_above_hull_meV_per_atom": 117, "band_gap_eV": 1.69, "band_gap_with_spin_orbit_eV": 1.55, "magnetic_order": "none"}, "notes_on_the_results": {"notes": ["The remaining notes are on the crystal's structure and ground state.", "Another structure of this formula, one built by analogy with a form of BaBiO₃, in space group R-3, lies 18 meV per atom below the crystal."]}, "run_times": {"this_property": ["HSE06 single point with band energies, 2 runs (20 atoms, bands at 3 k-points): 18 s (18 k-points) and 30 s (32 k-points) on 16 vCPUs (AMD EPYC).", "HSE06+SOC single point with band energies (20 atoms, 18 k-points, bands at 3 k-points): 86 s on 32 vCPUs (AMD EPYC).", "Together these used 59 vCPU-minutes."]}}